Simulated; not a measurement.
{"material": "amorphous Si₈₂Al₁₈ oxynitride with 22% N", "family": "silicate, aluminate and oxynitride glasses", "design": {"Al": 18, "Mg": 0, "Sr": 0, "La": 0, "Y": 0, "Sc": 0, "Ta": 0, "Ti": 0, "nitrogen": 22}, "nominal_atomic_percent": {"Si": 30.14, "Al": 6.62, "O": 49.33, "N": 13.91}, "method": "One small cell of this glass, which a learned potential quenched from the melt. r²SCAN in the DFT code relaxed the atoms without spin, in a cell whose volume the potential had set, and HSE06 was run on the result. A gap lies between a cell's highest filled and lowest empty levels at Γ, so tail and defect states count. The formation energy is from the elements' crystals and O₂ and N₂ molecules, with no correction. The quench is many orders of magnitude faster than any real melt's, and the glass has no hydrogen or pores, so a deposited film may be denser or lighter. This composition may crystallise, unmix or lose nitrogen when it is really melted.", "check_against_measurements": "None of these values has been checked against measurements.", "atoms_in_the_cell": {"Al": 5, "N": 11, "O": 39, "Si": 24}, "shows_crystalline_order": false, "formation_energy_ev_per_atom": -2.447, "r2scan_gap_ev": 4.221, "hse06_gap_ev": 5.195, "relaxation": {"converged": true, "steps": 14, "energy_change_ev": -0.133, "largest_force_left_ev_per_angstrom": 0.027}, "structure_from_the_learned_potential": {"cubic_cell_side_angstrom": 10.171, "positions_angstrom": {"Al": [[10.031, 0.927, 8.835], [0.055, 6.476, 4.276], [2.151, 10.002, 0.111], [7.608, 6.0, 5.627], [8.207, 5.105, 8.095]], "N": [[2.343, 5.335, 9.409], [1.828, 0.646, 8.639], [6.9, 4.247, 2.096], [7.048, 6.475, 1.074], [6.643, 6.548, 4.068], [9.099, 5.942, 2.907], [7.613, 1.182, 2.092], [4.294, 8.205, 4.75], [2.271, 2.582, 6.604], [1.629, 7.677, 7.995], [6.425, 2.184, 3.963]], "O": [[3.219, 4.06, 4.38], [9.815, 2.309, 5.529], [8.095, 4.219, 6.507], [9.174, 3.209, 2.861], [0.204, 4.553, 0.833], [8.129, 8.946, 1.196], [6.635, 9.391, 3.892], [5.806, 8.669, 6.836], [9.548, 0.87, 0.286], [2.993, 4.11, 1.632], [2.683, 9.174, 2.878], [5.079, 8.104, 2.285], [3.208, 6.388, 3.042], [3.528, 2.908, 9.259], [4.392, 6.883, 8.213], [1.039, 8.648, 0.277], [6.615, 8.098, 9.232], [1.694, 1.382, 4.067], [1.411, 7.545, 4.48], [7.343, 4.439, 9.416], [1.034, 2.995, 9.123], [6.962, 6.338, 7.308], [3.759, 9.386, 0.348], [1.075, 4.891, 3.336], [1.032, 0.108, 6.156], [4.881, 3.289, 6.145], [4.921, 0.684, 5.586], [4.884, 0.524, 2.43], [9.098, 7.316, 9.529], [2.001, 0.968, 1.439], [9.225, 6.511, 5.632], [9.907, 5.149, 8.411], [9.101, 2.063, 7.968], [10.076, 10.068, 2.699], [2.997, 5.273, 6.759], [10.033, 9.384, 8.205], [3.263, 9.391, 6.949], [7.143, 1.842, 6.421], [4.966, 4.84, 0.142]], "Si": [[7.731, 7.74, 0.195], [6.361, 0.656, 3.131], [8.566, 2.6, 6.572], [5.805, 2.067, 5.55], [2.825, 6.352, 8.054], [3.335, 3.849, 5.995], [3.474, 4.28, 0.05], [0.331, 8.072, 9.121], [5.749, 7.99, 3.796], [6.529, 4.912, 0.532], [7.56, 2.805, 2.75], [5.882, 7.48, 7.932], [9.915, 4.576, 2.363], [4.555, 9.333, 6.034], [4.174, 9.372, 1.867], [1.455, 0.394, 2.812], [2.871, 7.751, 3.894], [2.299, 2.289, 8.35], [1.69, 9.442, 7.422], [1.144, 1.627, 5.6], [0.766, 4.575, 9.475], [7.427, 5.885, 2.65], [8.887, 0.181, 1.553], [2.718, 4.829, 3.061]]}}, "structure_relaxed_by_dft": {"cubic_cell_side_angstrom": 10.171, "positions_angstrom": {"Al": [[10.019, 0.969, 8.821], [10.046, 6.73, 4.403], [2.069, 9.941, 0.12], [7.546, 6.054, 5.682], [8.331, 5.294, 8.138]], "N": [[2.387, 5.336, 9.443], [1.813, 0.633, 8.65], [6.958, 4.226, 2.08], [7.12, 6.477, 1.136], [6.633, 6.515, 4.074], [9.133, 5.844, 3.075], [7.591, 1.129, 2.051], [4.278, 8.19, 4.752], [2.297, 2.576, 6.616], [1.591, 7.681, 7.955], [6.396, 2.136, 3.91]], "O": [[3.321, 4.053, 4.387], [9.861, 2.43, 5.523], [8.184, 4.364, 6.522], [9.168, 3.127, 2.847], [0.14, 4.598, 0.841], [8.204, 8.926, 1.127], [6.61, 9.333, 3.845], [5.761, 8.708, 6.886], [9.592, 0.886, 0.287], [3.165, 4.088, 1.614], [2.636, 9.114, 2.874], [5.021, 8.021, 2.268], [3.13, 6.344, 3.075], [3.585, 2.915, 9.228], [4.332, 6.928, 8.207], [0.92, 8.596, 0.244], [6.52, 8.078, 9.308], [1.689, 1.355, 4.074], [1.383, 7.552, 4.545], [7.496, 4.537, 9.428], [1.081, 2.988, 9.187], [6.901, 6.379, 7.349], [3.66, 9.27, 0.342], [1.164, 4.597, 3.272], [0.946, 0.151, 6.169], [4.919, 3.293, 6.158], [4.968, 0.683, 5.6], [4.865, 0.446, 2.376], [8.989, 7.268, 9.369], [2.001, 0.916, 1.45], [9.07, 6.822, 5.765], [10.047, 5.17, 8.381], [9.133, 2.147, 7.958], [10.062, 10.052, 2.699], [3.007, 5.264, 6.769], [10.018, 9.403, 8.168], [3.193, 9.416, 6.867], [7.205, 1.97, 6.355], [5.066, 4.86, 0.052]], "Si": [[7.712, 7.728, 0.187], [6.329, 0.606, 3.092], [8.619, 2.725, 6.575], [5.829, 2.077, 5.524], [2.794, 6.352, 8.06], [3.37, 3.843, 6.006], [3.571, 4.288, 0.021], [0.255, 8.058, 9.05], [5.714, 7.936, 3.769], [6.618, 4.927, 0.527], [7.562, 2.739, 2.712], [5.825, 7.509, 7.968], [9.958, 4.498, 2.421], [4.531, 9.345, 6.03], [4.118, 9.297, 1.841], [1.436, 0.37, 2.818], [2.84, 7.714, 3.91], [2.322, 2.273, 8.374], [1.639, 9.459, 7.406], [1.142, 1.657, 5.603], [0.803, 4.568, 9.521], [7.464, 5.838, 2.692], [8.902, 0.177, 1.517], [2.759, 4.75, 3.043]]}}, "run_times": ["a learned potential's quench at 7 K/ps in LAMMPS, 4 melts to a run, 4 runs (400 atoms): 2,938 to 5,329 s each on 4 vCPUs (AMD EPYC, Intel Xeon).", "a learned potential's quench of 6 small cells in LAMMPS (79 atoms): 406 s on 4 vCPUs (AMD EPYC).", "r²SCAN relaxation, 6 runs (79 to 84 atoms): 17 to 74 s each on 16 vCPUs (AMD EPYC, Intel Xeon).", "r²SCAN single point, 6 runs (79 to 84 atoms): 6 to 12 s each on 16 vCPUs (AMD EPYC, Intel Xeon).", "HSE06 single point, 6 runs (79 to 84 atoms): 13 to 37 s each on 16 vCPUs (AMD EPYC, Intel Xeon)."]}